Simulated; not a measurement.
{"material": "Pm-3m PbTiO₃(110) on F-43m GaN(110)", "family": "junctions of semiconductors and insulators", "design": {"substrate": "GaN F-43m", "film": "PbTiO3 Pm-3m", "fit": 1}, "method": "One abrupt interface between two stoichiometric slabs in vacuum, at 0 K, with the film strained to the substrate. Indices are on the axes of each space group's standard setting. Each crystal was relaxed beforehand in r²SCAN+rVV10 in VASP. The learned potential PET-MAD ranked its faces and endings, and with D3 chose the arrangement, and but for magnetic metals and some other magnets set the film's thinning and inner displacements and each slab's far face, which DFT holds as they are. r²SCAN+rVV10 in our DFT code (PAW, 480 eV, dipole correction) relaxed up to 6 Å on each side of the interface, and the same atoms of each slab alone, for up to three pairs of endings. The values are those of the pair with the highest work of separation less the cost of its two cuts, which is the potential's less what the bare slabs gain in DFT. Band edges are those of the unstrained bulk crystals in HSE06, plus any spin–orbit shift from r²SCAN in VASP, lined up by the atoms' potentials in each slab's middle, and followed to the interface along any field there.", "check_against_measurements": {"summary": "The valence offsets were compared with published measurements on 103 pairs, whatever face was measured, and the conduction offsets on 40, many of them derived from measured gaps. They were 0.91 and 0.93 eV off (root mean square). Half of the valence offsets were within 0.38 eV, but 19 missed by over 1 eV, and the worst by 3.9 eV. Sorted afterwards, those with a face that is said to be made neutral by a partly filled plane, or with a warning of a field, did no better than predicting no change, and those with a gap of over 6 eV were about 1.2 eV off. The work and the dipole are unchecked. About a fifth of the library was added after this comparison: most of its magnets, ordered alloys and semimetals, every crystal of over 24 atoms, and those with Pr, Nd or a noble gas.", "properties": {"valence offset": {"bar": "missed, with a mean error in a change of 0.92 eV, against a bar of 0.35 and 1.76 for predicting no change", "least_change_taken_as_resolved": "0.95 eV"}, "conduction offset": {"bar": "missed, with a mean error in a change of 0.70 eV, against a bar of 0.35 and 1.42 for predicting no change", "least_change_taken_as_resolved": "0.95 eV"}}}, "known_limit": "Our DFT code often warns that a k-mesh, which is shifted off Γ, lacks the crystal's symmetry. For 107 bulk crystals with that warning, the HSE06 gaps were within 0.1 eV of VASP's. Its effect on the slabs is untested.", "warnings": ["Nothing tests how far the two crystals would react in time, or whether this interface could be grown. Other faces, endings or oxygen contents can give very different values."], "caution": "Some of these results are doubtful; see the notes after them.", "substrate": {"formula": "GaN", "space_group": "F-43m", "lattice_lengths_A": [4.497, 4.497, 4.497], "face": "(110)", "cells_in_the_ending": 1, "outer_planes_before_relaxing": "GaN, GaN at 1.6 Å", "on_the_relaxed_bare_face": "each element's outermost atom lies at a depth of 0.0 Å for N and 0.2 Å for Ga", "hse06_gap_eV": 3.0, "r2scan_rvv10_gap_without_spin_orbit_coupling_eV": 2.14, "spin_orbit_coupling_included": true, "bare_ionisation_energy_eV": 6.66, "bare_electron_affinity_eV": 3.66}, "film": {"formula": "PbTiO3", "space_group": "Pm-3m", "lattice_lengths_A": [3.93, 3.93, 3.93], "face": "(110)", "cells_in_the_ending": 1, "outer_planes_before_relaxing": "O, PbTiO at 1.4 Å, O₂ at 2.8 Å (the cut goes through a plane of O₂, and leaves it partly filled, with O)", "on_the_relaxed_bare_face": "each element's outermost atom lies at a depth of 0.0 Å for O, 0.5 Å for Pb and 1.6 Å for Ti", "note": "The lattice lengths are the unstrained crystal's, and the bare levels the strained film's.", "hse06_gap_eV": 2.71, "r2scan_rvv10_gap_without_spin_orbit_coupling_eV": 1.91, "spin_orbit_coupling_included": true, "bare_ionisation_energy_eV": 5.97, "bare_electron_affinity_eV": 3.26}, "fit": "2 cells of PbTiO₃(110) on 3 of GaN(110), with [1-10] along [1-1-2], in 42.9 Å² and 142 atoms; the film is strained by −0.9% and −0.9% in the plane and +0.8% along its normal", "values": {"valence_offset_eV": -0.55, "conduction_offset_eV": -0.85, "work_of_separation_J_per_m2": 1.59, "shortest_distance_across_A": 1.82, "interface_dipole_eV": -1.25, "alignment": "staggered (type II), with the lower conduction edge in PbTiO₃ and the higher valence edge in GaN"}, "standard_errors": {}, "definitions": {"valence_offset_eV": "The film's valence edge less the substrate's.", "conduction_offset_eV": "The film's conduction edge less the substrate's.", "work_of_separation_J_per_m2": "The energy to part the interface into two relaxed slabs, with the film still strained.", "shortest_distance_across_A": "The shortest distance between an atom of the substrate and one of the film.", "interface_dipole_eV": "How far joining raises the film's levels against the substrate's, from where a common vacuum level puts them."}, "search": ["the learned potential PET-MAD, with D3's dispersion, relaxed 32 placings, and has a work of separation of 1.54 J/m² for this one", "GaN ends, before relaxing and in one cell of its face, in GaN, GaN at 1.6 Å", "PbTiO₃ ends, before relaxing and in one cell of its face, in O, PbTiO at 1.4 Å, O₂ at 2.8 Å (the cut goes through a plane of O₂, and leaves it partly filled, with O)"], "other_endings": [], "bonding": "shortest distance across 1.82 Å (O–Ga, the film's atom first); contacts within 1.17 times their covalent radii and 0.7 Å of both atoms' shortest: O–Ga 7.0 per nm² at 1.82–2.02 Å, Ti–N 2.3 per nm² at 2.15 Å, Pb–N 2.3 per nm² at 2.44 Å", "structure": {"cell_A": [[3.18, 4.497, 0.0], [-6.359, 4.497, 0.0], [0.0, 0.0, 51.2]], "symbols": "Ga N Ga N Ga N Ga N Ga N Ga N Ga N Ga N Ga N Ga N Ga N Ga N Ga N Ga N Ga N Ga N Ga N Ga N Ga N Ga N Ga N Ga N Ga N Ga N Ga N Ga N Ga N Ga N Ga N Ga N Ga N Ga N Ga N Ga N Ga N Ga N O Pb Ti O O O Pb Ti O O O Pb Ti O O O Pb Ti O O O Pb Ti O O O Pb Ti O O O Pb Ti O O O Pb Ti O O O Pb Ti O O O Pb Ti O O O Pb Ti O O O Pb Ti O O O Pb Ti O O O Pb Ti O O", "substrate_atoms": 72, "positions_from_the_learned_potential_A": [[-1.59, 6.96, 6.88], [-3.18, 3.36, 6.66], [-3.18, 4.51, 8.21], [-1.59, 5.61, 8.25], [-1.59, 6.75, 9.87], [-3.18, 7.88, 9.84], [-3.18, 4.5, 11.43], [-1.59, 5.62, 11.43], [-1.59, 6.74, 13.02], [-3.18, 7.87, 13.02], [-0.0, 4.5, 14.61], [-1.59, 5.62, 14.61], [-1.59, 6.74, 16.2], [-3.18, 3.37, 16.2], [-3.18, 4.5, 17.79], [-1.59, 5.62, 17.79], [-1.6, 6.75, 19.38], [-3.18, 7.88, 19.38], [-3.17, 4.49, 20.92], [-1.6, 5.63, 20.97], [-1.56, 6.74, 22.62], [-3.14, 7.9, 22.58], [-3.2, 4.68, 23.86], [-1.56, 5.58, 24.17], [1.59, 2.47, 6.88], [-3.18, 7.86, 6.66], [0.0, 0.02, 8.21], [-4.77, 5.61, 8.25], [1.59, 2.26, 9.87], [0.0, 3.38, 9.84], [0.0, 0.0, 11.43], [-4.77, 5.62, 11.43], [1.59, 2.25, 13.02], [0.0, 3.37, 13.02], [-3.18, 4.5, 14.61], [-4.77, 5.62, 14.61], [1.59, 2.25, 16.2], [-3.18, 7.87, 16.2], [0.0, 0.0, 17.79], [-4.77, 5.62, 17.79], [1.59, 2.26, 19.35], [-0.01, 3.36, 19.37], [-6.34, 4.52, 20.97], [-4.75, 5.63, 20.92], [1.6, 2.33, 22.46], [-0.05, 3.32, 22.48], [0.07, 0.14, 24.08], [-4.76, 5.74, 23.97], [-1.59, 2.47, 6.88], [0.0, 3.36, 6.66], [0.0, 4.51, 8.21], [1.59, 5.61, 8.25], [-1.59, 2.26, 9.87], [-3.18, 3.38, 9.84], [-0.0, 4.5, 11.43], [-1.59, 1.12, 11.43], [-1.59, 2.25, 13.02], [-3.18, 3.37, 13.02], [3.18, 4.5, 14.61], [1.59, 5.62, 14.61], [-1.59, 2.25, 16.2], [-0.0, 3.37, 16.2], [-0.0, 4.5, 17.79], [-1.59, 1.12, 17.79], [-1.59, 2.23, 19.4], [-3.18, 3.35, 19.36], [-0.04, 4.49, 20.94], [1.58, 5.59, 21.01], [-1.63, 2.18, 22.67], [-3.17, 3.34, 22.5], [-0.06, 4.4, 24.05], [1.53, 5.46, 24.33], [-3.58, 4.72, 44.54], [-1.25, 4.67, 43.5], [-4.35, 3.63, 43.44], [0.14, 6.61, 43.62], [-2.24, 6.62, 42.16], [-3.8, 4.39, 41.88], [-2.83, 2.44, 40.53], [-2.88, 5.76, 40.67], [-1.38, 4.45, 40.62], [-3.73, 4.49, 39.22], [-2.14, 6.74, 39.22], [-1.35, 4.49, 37.82], [-4.53, 3.37, 37.82], [-2.94, 2.24, 37.82], [-2.14, 6.74, 36.42], [-3.73, 4.49, 36.42], [-2.94, 2.24, 35.02], [-2.94, 5.62, 35.02], [-1.35, 4.49, 35.02], [-3.73, 4.49, 33.62], [-2.14, 6.74, 33.62], [-1.35, 4.49, 32.22], [-4.53, 3.37, 32.22], [-2.94, 2.24, 32.22], [-2.13, 6.66, 30.85], [-3.7, 4.42, 30.82], [-2.81, 2.38, 29.57], [-2.96, 5.73, 29.46], [-1.38, 4.39, 29.32], [-3.92, 4.53, 28.09], [-2.29, 6.74, 28.03], [-1.5, 4.66, 26.69], [-4.56, 3.44, 26.83], [0.24, 6.56, 26.87], [-3.52, 3.92, 25.48], [-0.4, 2.47, 44.54], [-4.43, 6.91, 43.5], [-1.17, 1.38, 43.44], [-3.03, 8.86, 43.62], [0.94, 4.37, 42.16], [-0.62, 2.14, 41.88], [-6.01, 4.69, 40.53], [0.3, 3.51, 40.67], [-4.56, 6.69, 40.62], [-0.55, 2.24, 39.22], [1.04, 4.49, 39.22], [-4.53, 6.74, 37.82], [-1.35, 1.12, 37.82], [-6.12, 4.49, 37.82], [1.04, 4.49, 36.42], [-0.55, 2.24, 36.42], [-6.12, 4.49, 35.02], [0.24, 3.37, 35.02], [-4.53, 6.74, 35.02], [-0.55, 2.24, 33.62], [1.04, 4.49, 33.62], [-4.53, 6.74, 32.22], [-1.35, 1.12, 32.22], [-6.12, 4.49, 32.22], [0.98, 4.48, 30.78], [-0.63, 2.19, 30.77], [-6.15, 4.72, 29.48], [0.34, 3.49, 29.25], [-4.57, 6.68, 29.6], [-0.4, 2.07, 27.94], [1.17, 4.37, 27.89], [-4.62, 6.72, 26.17], [-1.37, 1.39, 26.46], [-2.99, 8.78, 26.06], [-0.31, 3.04, 25.49]], "relaxed_positions_A": [[-1.59, 6.96, 6.88], [-3.18, 3.36, 6.66], [-3.18, 4.51, 8.21], [-1.59, 5.61, 8.25], [-1.59, 6.75, 9.87], [-3.18, 7.88, 9.84], [-3.18, 4.5, 11.43], [-1.59, 5.62, 11.43], [-1.59, 6.74, 13.02], [-3.18, 7.87, 13.02], [0.0, 4.5, 14.61], [-1.59, 5.62, 14.61], [-1.59, 6.74, 16.2], [-3.18, 3.37, 16.2], [-3.18, 4.5, 17.79], [-1.59, 5.62, 17.79], [-1.59, 6.75, 19.38], [-3.18, 7.88, 19.38], [-3.17, 4.49, 20.93], [-1.6, 5.64, 20.97], [-1.56, 6.75, 22.62], [-3.14, 7.9, 22.59], [-3.2, 4.69, 23.88], [-1.56, 5.6, 24.17], [1.59, 2.47, 6.88], [-3.18, 7.86, 6.66], [0.0, 0.02, 8.21], [-4.77, 5.61, 8.25], [1.59, 2.26, 9.87], [0.0, 3.38, 9.84], [0.0, 0.0, 11.43], [-4.77, 5.62, 11.43], [1.59, 2.25, 13.02], [0.0, 3.37, 13.02], [-3.18, 4.5, 14.61], [-4.77, 5.62, 14.61], [1.59, 2.25, 16.2], [-3.18, 7.87, 16.2], [0.0, 0.0, 17.79], [-4.77, 5.62, 17.79], [1.59, 2.26, 19.36], [-0.01, 3.36, 19.37], [-6.33, 4.52, 20.97], [-4.75, 5.64, 20.92], [1.6, 2.33, 22.47], [-0.05, 3.32, 22.5], [0.08, 0.15, 24.08], [-4.76, 5.76, 23.99], [-1.59, 2.47, 6.88], [0.0, 3.36, 6.66], [0.0, 4.51, 8.21], [1.59, 5.61, 8.25], [-1.59, 2.26, 9.87], [-3.18, 3.38, 9.84], [0.0, 4.5, 11.43], [-1.59, 1.12, 11.43], [-1.59, 2.25, 13.02], [-3.18, 3.37, 13.02], [3.18, 4.5, 14.61], [1.59, 5.62, 14.61], [-1.59, 2.25, 16.2], [0.0, 3.37, 16.2], [0.0, 4.5, 17.79], [-1.59, 1.12, 17.79], [-1.59, 2.23, 19.4], [-3.17, 3.36, 19.36], [-0.04, 4.49, 20.95], [1.58, 5.59, 21.02], [-1.63, 2.18, 22.66], [-3.16, 3.35, 22.52], [-0.08, 4.4, 24.07], [1.53, 5.45, 24.33], [-3.58, 4.72, 44.56], [-1.24, 4.66, 43.51], [-4.35, 3.63, 43.45], [0.15, 6.61, 43.64], [-2.23, 6.62, 42.17], [-3.8, 4.39, 41.9], [-2.83, 2.44, 40.55], [-2.87, 5.75, 40.68], [-1.38, 4.44, 40.63], [-3.73, 4.49, 39.23], [-2.14, 6.74, 39.23], [-1.35, 4.49, 37.83], [-4.53, 3.37, 37.83], [-2.94, 2.24, 37.83], [-2.14, 6.74, 36.43], [-3.73, 4.49, 36.43], [-2.94, 2.24, 35.03], [-2.94, 5.61, 35.03], [-1.35, 4.49, 35.03], [-3.73, 4.49, 33.63], [-2.14, 6.74, 33.63], [-1.35, 4.49, 32.23], [-4.53, 3.37, 32.23], [-2.94, 2.24, 32.23], [-2.11, 6.67, 30.85], [-3.69, 4.43, 30.85], [-2.82, 2.34, 29.57], [-2.97, 5.72, 29.49], [-1.39, 4.4, 29.33], [-3.94, 4.51, 28.12], [-2.3, 6.73, 28.01], [-1.48, 4.68, 26.75], [-4.57, 3.45, 26.83], [0.25, 6.55, 26.85], [-3.5, 3.97, 25.52], [-0.4, 2.47, 44.56], [-4.42, 6.91, 43.51], [-1.17, 1.38, 43.45], [-3.03, 8.86, 43.64], [0.95, 4.37, 42.17], [-0.62, 2.14, 41.9], [-6.01, 4.69, 40.55], [0.31, 3.51, 40.68], [-4.56, 6.69, 40.63], [-0.55, 2.24, 39.23], [1.04, 4.49, 39.23], [-4.53, 6.74, 37.83], [-1.35, 1.12, 37.83], [-6.12, 4.49, 37.83], [1.04, 4.49, 36.43], [-0.55, 2.24, 36.43], [-6.12, 4.49, 35.03], [0.24, 3.37, 35.03], [-4.53, 6.74, 35.03], [-0.55, 2.24, 33.63], [1.04, 4.49, 33.63], [-4.53, 6.74, 32.23], [-1.35, 1.12, 32.23], [-6.12, 4.49, 32.23], [0.99, 4.48, 30.8], [-0.63, 2.19, 30.79], [-6.2, 4.69, 29.47], [0.32, 3.46, 29.27], [-4.56, 6.68, 29.62], [-0.39, 2.06, 27.96], [1.15, 4.35, 27.92], [-4.6, 6.74, 26.22], [-1.34, 1.44, 26.4], [-2.99, 8.79, 26.06], [-0.34, 3.0, 25.5]], "largest_force_eV_per_A": 0.023}, "notes_on_the_results": {"warnings": ["PbTiO₃'s bare levels, and so the dipole, are those of its partly filled plane, and may be far from a real surface's. So may the line-up, where the crystals hardly bond."]}, "run_times": ["structure search with the learned potential PET-MAD and D3 (142 atoms): 431 s on 16 vCPUs (AMD EPYC).", "r²SCAN+rVV10 potentials and edges of a bulk crystal in our DFT code, 2 runs (2 to 5 atoms): 6 to 7 s each on 16 vCPUs (AMD EPYC).", "HSE06 band edges of a bulk crystal in our DFT code, 2 runs (2 to 5 atoms): 4 to 5 s each on 16 vCPUs (AMD EPYC).", "r²SCAN+rVV10 relaxation of a slab in our DFT code, 3 runs (70 to 142 atoms): 83 to 650 s each on 16 vCPUs (Intel Xeon).", "r²SCAN+rVV10 single point of a slab in our DFT code, 3 runs (70 to 142 atoms): 56 to 383 s each on 16 vCPUs (Intel Xeon)."]}